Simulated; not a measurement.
{"subject": "Diffusion of F along the Σ3 (111)[1-10] symmetric tilt boundary of Mo (bcc)", "series": ["Solutes and the host's own atoms diffusing along the Σ3 (111)[1-10] symmetric tilt boundary of Mo (bcc), in which the moving element changes", "Diffusion of F along grain boundaries of Mo (bcc), in which the boundary changes", "Diffusion of F along the Σ3 (111)[1-10] symmetric tilt boundary of metals, in which the host changes"], "method": "Plane-wave PAW r²SCAN, at a cutoff of 570 eV, with no spin–orbit coupling, zero-point energy, tunnelling or entropy. The periodic cell has 120 sites and one defect, 8.9 Å from its images. Its size is fixed, as are the atoms at its second boundary, 13.9 Å away. The perfect crystal's cell has 128 sites, and meshes that are about as dense. A learned potential proposed the defect's forms and the hops between them, some of several atoms at once, within about 4.5 Å of the boundary. An optimiser of ours then relaxed on r²SCAN's forces the forms that might be lowest, and the forms and saddles of the lowest routes, aiming at 0.03 eV/Å, on 6 k-points and with a Gaussian smearing of 0.25 eV. Those runs had no spin. Each relaxed hop was traced from end to end, in steps that move no atom by more than about 1 Å, so a short one may have no points but its ends and its top. No frequencies were calculated. Each energy is a single point on 30 k-points, with a search for lower electronic states, extrapolated from a smearing of 0.15 eV. There the program solves a few k-points and interpolates to the rest, and the search's trials take a coarser mesh. The other methods are such single points on r²SCAN's deciding structures, on 30 k-points, scaled to their own volume of Mo: PBEsol (510 eV, lengths × 0.9932) and RPBE (510 eV, lengths × 1.008). Lengths, charges and moments are r²SCAN's. A route is a chain of hops that carries F on without end, at least partly along the named direction, and its migration barrier is its highest point over that defect's lowest form. A guest and its vacancy or extra atom travel together, within about half the cell's width, so routes on which they part are left out. Each activation energy counts from the lowest state in its own cell, so where the boundary binds the mover it can have a higher one than the crystal and still carry more. An activation energy adds the cost of forming that defect from the lowest state of F in the same cell, with the host's atoms taken from or given to the perfect crystal.", "known_errors": "In random cases without a gap, a second search, twice as hard and on another potential, changed the easiest direction's value by 0.03 eV on average (2% of the mean value), and by over 0.1 eV in 4 of 32, and the other direction's by 0.02 eV on average (1% of the mean value), and by over 0.1 eV in 3 of 32. In tests, mostly of metals' grain boundaries, a new search in a cell of about twice the area changed the easiest direction's value by 0.15 eV on average (8% of the mean value), and by over 0.1 eV in 7 of 12, and the other direction's by 0.13 eV on average (6% of the mean value), and by over 0.1 eV in 3 of 11. One ordered boundary or interface at 0 K isn't a real one, which is more disordered and has many routes.", "lab_check": "This sort missed its lab check, of activation energies in metals. Differences between guests in one metal were off by 0.41 eV, or 148% of their measured size. Differences between metals' self-diffusion were off by 0.50 eV, or 54% of their measured size. Most guests' measurements are of the triple product, which includes segregation, and were compared with the route's top over the guest in the perfect crystal. The median of three of our higher-energy boundaries stood for a polycrystal. Each was taken in its easiest direction, though a real polycrystal needs the harder ones too.", "clean_boundary": {"method": "r²SCAN", "crystal": "bcc", "sigma": 3, "disorientation_deg": 60.0, "energy_J_m2": 2.026, "excess_volume_A": 0.26, "work_of_separation_J_m2": 4.41, "roomiest_hole_radius_A": 2.1, "roomiest_hole_radius_in_the_bulk_A": 1.76, "repeat_in_coincidence_cells": 1, "found_by": "A search of 2,861 trials on interatomic potentials, ranked by the learned PET-MAD, varied the grains' slide, the boundary's number of atoms and its repeat, at the crystal's composition. r²SCAN relaxed the lowest candidates, and this is the lowest of those that ended soundly, or the simplest that ties with it. Another form lies within 3% of its energy."}, "in_the_perfect_crystal": [{"defect": "F on a site", "searched": {"PET-MAD": {"starts": 5, "forms": 1}, "r²SCAN": {"forms": 1}}, "forms": [{"form": "A", "F": {"neighbours_A": {"Mo": [2.16, 2.32, 2.32, 2.33, 2.33]}, "next_atom_beyond_those_A": 3.35, "Voronoi_volume_A3": 14.7, "from_the_nearest_Mo_site_A": 1.08, "Bader_charge_e": -0.79}, "over_the_lowest_form_eV": {"r²SCAN": 0.0}}], "lowest_form_over_the_lowest_state_of_F_here_eV": {"r²SCAN": 0.0, "PBEsol": 0.0, "RPBE": 0.0}}, {"defect": "F in place of Mo, with one Mo vacancy", "not_calculated": "The learned potential put this defect's forms, and any routes that it found, over 1 eV above another's."}, {"defect": "F as an interstitial", "searched": {"PET-MAD": {"starts": 18, "forms": 1, "paths": 12}, "r²SCAN": {"forms": 1, "paths": 4}}, "forms": [{"form": "A", "F": {"neighbours_A": {"Mo": [2.03, 2.03, 2.03, 2.04]}, "next_atom_beyond_those_A": 2.9, "Voronoi_volume_A3": 11.0, "Bader_charge_e": -0.82}, "over_the_lowest_form_eV": {"r²SCAN": 0.0}}], "lowest_form_over_the_lowest_state_of_F_here_eV": {"r²SCAN": 0.35, "PBEsol": 0.41, "RPBE": 0.51}, "main_hops": [{"hop": 1, "between_forms": ["A", "A"], "atoms_that_move_A": [["F", 1.58]], "F_at_the_top": {"neighbours_A": {"Mo": [1.99, 1.99, 2.07, 2.35, 2.36]}, "next_atom_beyond_those_A": 2.78, "Voronoi_volume_A3": 11.0, "Bader_charge_e": -0.83}, "top_over_its_two_ends_eV": {"r²SCAN": [0.22, 0.22]}, "top_over_the_lowest_form_eV": {"r²SCAN": 0.22}}], "lowest_route_in_any_direction": {"hops_in_a_repeat": 2, "repeat_A": 3.15, "highest_hop": 1, "migration_barrier_eV": {"r²SCAN": 0.22, "PBEsol": 0.24, "RPBE": 0.21}}}], "at_the_boundary": [{"defect": "F on a site", "searched": {"PET-MAD": {"starts": 25, "forms": 10}, "r²SCAN": {"forms": 2}}, "forms": [{"form": "A", "F": {"height_A": 0.39, "neighbours_A": {"Mo": [2.1, 2.17, 2.29, 2.32, 2.61]}, "next_atom_beyond_those_A": 3.29, "Voronoi_volume_A3": 14.6, "from_the_nearest_Mo_site_A": 1.47, "Bader_charge_e": -0.81}, "over_the_lowest_form_eV": {"r²SCAN": 0.0}}, {"form": "B", "F": {"height_A": 0.36, "neighbours_A": {"Mo": [2.1, 2.16, 2.29, 2.32, 2.58]}, "next_atom_beyond_those_A": 3.3, "Voronoi_volume_A3": 14.6, "from_the_nearest_Mo_site_A": 1.52, "Bader_charge_e": -0.81}, "over_the_lowest_form_eV": {"r²SCAN": 0.02}}], "lowest_form_over_the_lowest_state_of_F_here_eV": {"r²SCAN": 0.26, "PBEsol": 0.3, "RPBE": 0.19}}, {"defect": "F in place of Mo, with one Mo vacancy", "not_calculated": "The learned potential put this defect's forms, and any routes that it found, over 1 eV above another's."}, {"defect": "F as an interstitial", "searched": {"PET-MAD": {"starts": 121, "forms": 29, "paths": 185}, "r²SCAN": {"forms": 5, "paths": 6, "further_tops_looked_at": 4}}, "forms": [{"form": "A", "F": {"height_A": 0.01, "neighbours_A": {"Mo": [2.21, 2.22, 2.24, 2.24, 2.34, 2.48]}, "next_atom_beyond_those_A": 3.21, "Voronoi_volume_A3": 12.4, "Bader_charge_e": -0.81}, "over_the_lowest_form_eV": {"r²SCAN": 0.0}}, {"form": "B", "F": {"height_A": 0.0, "neighbours_A": {"Mo": [2.18, 2.23, 2.25, 2.26, 2.3, 2.52]}, "next_atom_beyond_those_A": 3.19, "Voronoi_volume_A3": 12.4, "Bader_charge_e": -0.81}, "over_the_lowest_form_eV": {"r²SCAN": 0.03}}, {"form": "C", "F": {"height_A": 0.01, "neighbours_A": {"Mo": [2.19, 2.23, 2.25, 2.25, 2.33, 2.48]}, "next_atom_beyond_those_A": 3.28, "Voronoi_volume_A3": 12.4, "Bader_charge_e": -0.81}, "over_the_lowest_form_eV": {"r²SCAN": 0.03}}, {"form": "D", "F": {"height_A": 0.02, "neighbours_A": {"Mo": [2.18, 2.23, 2.25, 2.26, 2.36, 2.45]}, "next_atom_beyond_those_A": 3.29, "Voronoi_volume_A3": 12.4, "Bader_charge_e": -0.81}, "over_the_lowest_form_eV": {"r²SCAN": 0.04}}], "lowest_form_over_the_lowest_state_of_F_here_eV": {"r²SCAN": 0.0, "PBEsol": 0.0, "RPBE": 0.0}, "main_hops": [{"hop": 1, "between_forms": ["A", "D"], "atoms_that_move_A": [["F", 1.38]], "F_at_the_top": {"height_A": 0.12, "neighbours_A": {"Mo": [2.13, 2.17, 2.21]}, "next_atom_beyond_those_A": 2.5, "Voronoi_volume_A3": 12.7, "Bader_charge_e": -0.81}, "top_over_its_two_ends_eV": {"r²SCAN": [0.4, 0.36]}, "top_over_the_lowest_form_eV": {"r²SCAN": 0.4}}, {"hop": 2, "between_forms": ["A", "C"], "atoms_that_move_A": [["F", 1.45]], "F_at_the_top": {"height_A": 0.14, "neighbours_A": {"Mo": [2.12, 2.17, 2.23]}, "next_atom_beyond_those_A": 2.5, "Voronoi_volume_A3": 12.6, "Bader_charge_e": -0.81}, "top_over_its_two_ends_eV": {"r²SCAN": [0.4, 0.37]}, "top_over_the_lowest_form_eV": {"r²SCAN": 0.4}}, {"hop": 3, "between_forms": ["A", "C"], "atoms_that_move_A": [["F", 3.02]], "F_at_the_top": {"height_A": 0.08, "neighbours_A": {"Mo": [2.02, 2.08, 2.11]}, "next_atom_beyond_those_A": 2.96, "Voronoi_volume_A3": 14.8, "Bader_charge_e": -0.81}, "top_over_its_two_ends_eV": {"r²SCAN": [0.81, 0.78]}, "top_over_the_lowest_form_eV": {"r²SCAN": 0.81}}, {"hop": 4, "between_forms": ["A", "D"], "atoms_that_move_A": [["F", 3.08]], "F_at_the_top": {"height_A": 0.06, "neighbours_A": {"Mo": [2.02, 2.09, 2.11]}, "next_atom_beyond_those_A": 2.96, "Voronoi_volume_A3": 14.8, "Bader_charge_e": -0.81}, "top_over_its_two_ends_eV": {"r²SCAN": [0.81, 0.77]}, "top_over_the_lowest_form_eV": {"r²SCAN": 0.81}}], "lowest_route_along_[1-10]": {"hops_in_a_repeat": 2, "repeat_A": {"[1-10]": 4.46, "[11-2]": 0.0}, "highest_hop": 3, "migration_barrier_eV": {"r²SCAN": 0.81, "PBEsol": 0.88, "RPBE": 0.67}}, "lowest_route_along_[11-2]": {"hops_in_a_repeat": 2, "repeat_A": {"[1-10]": 2.23, "[11-2]": 3.86}, "highest_hop": 4, "migration_barrier_eV": {"r²SCAN": 0.81, "PBEsol": 0.88, "RPBE": 0.68}}}], "result": {"in the perfect crystal": {"carried_in_r²SCAN_by": "F as an interstitial", "activation_energy_eV": {"r²SCAN": 0.57, "PBEsol": 0.65, "RPBE": 0.71}}, "along [1-10]": {"carried_in_r²SCAN_by": "F as an interstitial", "activation_energy_eV": {"r²SCAN": 0.81, "PBEsol": 0.88, "RPBE": 0.67}}, "along [11-2]": {"carried_in_r²SCAN_by": "F as an interstitial", "activation_energy_eV": {"r²SCAN": 0.81, "PBEsol": 0.88, "RPBE": 0.68}}, "segregation_energy_eV_negative_if_bound": {"r²SCAN": -2.43, "PBEsol": -2.26, "RPBE": -2.07}, "easiest_top_over_the_lowest_state_in_the_perfect_crystal_eV": {"r²SCAN": -1.62, "PBEsol": -1.38, "RPBE": -1.4}, "easiest_direction_less_the_perfect_crystal_eV": {"r²SCAN": 0.24, "PBEsol": 0.23, "RPBE": -0.04}, "agreement": "In r²SCAN and PBEsol the activation energy is higher along the boundary. In RPBE the difference is within 0.05 eV of zero. They span 0.28 eV, or 117% of the largest.", "with_the_segregation_energy_counted": {"about": "That difference plus the segregation energy is the change in the activation energy of the flux of F, while it's dilute and in equilibrium with the perfect crystal. A strongly bound one soon fills its sites, and then gains less.", "easiest_direction_less_the_perfect_crystal_eV": {"r²SCAN": -2.19, "PBEsol": -2.03, "RPBE": -2.11}, "agreement": "The methods agree on the sign. In r²SCAN, PBEsol and RPBE that flux has a lower activation energy along the boundary. They span 0.16 eV, or 7% of the largest."}, "log10_rates": {"about": "The common logarithm of (kT/h) exp(−E/kT), per second, with that activation energy as E. The prefactor is assumed, and entropies and correlation are left out, so it may be off by a few powers of ten.", "at_100_C": {"easiest direction": {"r²SCAN": 2.0, "PBEsol": 1.0, "RPBE": 3.8, "spread": 2.8}, "perfect crystal": {"r²SCAN": 5.2, "PBEsol": 4.1, "RPBE": 3.3, "spread": 1.9}}, "at_400_C": {"easiest direction": {"r²SCAN": 7.1, "PBEsol": 6.6, "RPBE": 8.1, "spread": 1.5}, "perfect crystal": {"r²SCAN": 8.9, "PBEsol": 8.3, "RPBE": 7.8, "spread": 1.1}}}}, "structures": {"of": "F as an interstitial, at the boundary, relaxed in r²SCAN", "cell_A": [[8.9117, 0.0, 0.0], [4.4559, 7.7178, 0.0], [0.0, 0.0, 27.8113]], "boundary_at_z_A": 13.91, "symbols": "Mo Mo Mo Mo Mo Mo Mo Mo Mo Mo Mo Mo Mo Mo Mo Mo Mo Mo Mo Mo Mo Mo Mo Mo Mo Mo Mo Mo Mo Mo Mo Mo Mo Mo Mo Mo Mo Mo Mo Mo Mo Mo Mo Mo Mo Mo Mo Mo Mo Mo Mo Mo Mo Mo Mo Mo Mo Mo Mo Mo Mo Mo Mo Mo Mo Mo Mo Mo Mo Mo Mo Mo Mo Mo Mo Mo Mo Mo Mo Mo Mo Mo Mo Mo Mo Mo Mo Mo Mo Mo Mo Mo Mo Mo Mo Mo Mo Mo Mo Mo Mo Mo Mo Mo Mo Mo Mo Mo Mo Mo Mo Mo Mo Mo Mo Mo Mo Mo Mo Mo F", "lowest_form_A": [[3.34, 1.93, 0.01], [1.06, 0.78, 1.22], [5.52, 3.34, 1.92], [5.62, 3.09, 25.91], [1.17, 0.51, 26.6], [5.57, 5.79, 0.01], [3.29, 4.64, 1.22], [7.74, 7.2, 1.92], [7.85, 6.95, 25.91], [3.4, 4.37, 26.6], [7.8, 1.93, 0.01], [5.51, 0.78, 1.22], [9.97, 3.34, 1.92], [10.08, 3.09, 25.91], [5.63, 0.51, 26.6], [10.03, 5.79, 0.01], [7.74, 4.64, 1.22], [12.2, 7.2, 1.92], [12.31, 6.95, 25.91], [7.85, 4.37, 26.6], [3.28, 2.06, 2.85], [1.06, 0.77, 3.78], [5.52, 3.34, 4.66], [3.29, 2.05, 5.57], [1.06, 0.77, 6.48], [5.51, 3.34, 7.39], [3.29, 2.05, 8.31], [1.06, 0.76, 9.21], [5.52, 3.33, 10.09], [3.29, 2.05, 11.02], [1.06, 0.74, 11.95], [5.53, 3.34, 12.69], [3.26, 2.04, 13.89], [5.62, 3.14, 15.16], [1.16, 0.54, 15.87], [3.39, 1.81, 16.79], [5.62, 3.11, 17.73], [1.17, 0.52, 18.61], [3.4, 1.81, 19.52], [5.62, 3.1, 20.43], [1.17, 0.52, 21.34], [3.4, 1.8, 22.25], [5.63, 3.09, 23.16], [1.17, 0.52, 24.04], [3.4, 1.8, 24.97], [5.51, 5.92, 2.85], [3.29, 4.62, 3.78], [7.74, 7.2, 4.66], [5.51, 5.91, 5.57], [3.29, 4.62, 6.49], [7.74, 7.2, 7.39], [5.52, 5.91, 8.3], [3.28, 4.62, 9.21], [7.75, 7.19, 10.1], [5.51, 5.89, 11.02], [3.3, 4.6, 11.95], [7.67, 7.15, 12.66], [5.55, 5.78, 13.91], [7.79, 6.92, 15.16], [3.38, 4.4, 15.87], [5.61, 5.68, 16.8], [7.85, 6.97, 17.73], [3.39, 4.38, 18.61], [5.63, 5.67, 19.52], [7.85, 6.95, 20.43], [3.4, 4.38, 21.34], [5.62, 5.66, 22.26], [7.85, 6.94, 23.16], [3.4, 4.38, 24.04], [5.63, 5.65, 24.97], [7.74, 2.06, 2.85], [5.52, 0.77, 3.78], [9.97, 3.34, 4.66], [7.74, 2.05, 5.57], [5.52, 0.76, 6.48], [9.97, 3.34, 7.39], [7.75, 2.05, 8.3], [5.52, 0.76, 9.2], [9.98, 3.33, 10.1], [7.74, 2.04, 11.02], [5.58, 0.79, 11.87], [9.97, 3.32, 12.69], [7.76, 1.91, 13.91], [10.07, 3.11, 15.14], [5.69, 0.56, 15.95], [7.85, 1.81, 16.8], [10.07, 3.11, 17.73], [5.63, 0.53, 18.62], [7.85, 1.81, 19.52], [10.08, 3.09, 20.43], [5.62, 0.52, 21.34], [7.85, 1.8, 22.25], [10.08, 3.09, 23.16], [5.62, 0.52, 24.04], [7.86, 1.8, 24.97], [9.97, 5.92, 2.85], [7.74, 4.62, 3.78], [12.2, 7.2, 4.66], [9.97, 5.91, 5.57], [7.74, 4.62, 6.48], [12.2, 7.2, 7.39], [9.97, 5.91, 8.31], [7.74, 4.62, 9.22], [12.21, 7.18, 10.09], [9.96, 5.9, 11.04], [7.75, 4.61, 11.95], [12.22, 7.17, 12.67], [10.06, 5.66, 13.93], [12.32, 6.97, 15.13], [7.84, 4.41, 15.87], [10.08, 5.67, 16.8], [12.31, 6.96, 17.73], [7.85, 4.38, 18.61], [10.08, 5.67, 19.52], [12.31, 6.95, 20.43], [7.85, 4.38, 21.34], [10.08, 5.66, 22.25], [12.31, 6.94, 23.16], [7.85, 4.38, 24.04], [10.08, 5.65, 24.97], [9.26, 8.01, 13.91]], "top_of_the_easiest_route_A": [[3.34, 1.93, 0.01], [1.06, 0.78, 1.22], [5.52, 3.34, 1.92], [5.62, 3.09, 25.91], [1.17, 0.51, 26.6], [5.57, 5.79, 0.01], [3.29, 4.64, 1.22], [7.74, 7.2, 1.92], [7.85, 6.95, 25.91], [3.4, 4.37, 26.6], [7.8, 1.93, 0.01], [5.51, 0.78, 1.22], [9.97, 3.34, 1.92], [10.08, 3.09, 25.91], [5.63, 0.51, 26.6], [10.03, 5.79, 0.01], [7.74, 4.64, 1.22], [12.2, 7.2, 1.92], [12.31, 6.95, 25.91], [7.85, 4.37, 26.6], [3.29, 2.06, 2.84], [1.07, 0.76, 3.78], [5.52, 3.34, 4.65], [3.29, 2.05, 5.55], [1.07, 0.76, 6.47], [5.53, 3.33, 7.37], [3.3, 2.04, 8.29], [1.08, 0.75, 9.2], [5.54, 3.32, 10.06], [3.3, 2.03, 11.0], [1.05, 0.72, 11.91], [5.62, 3.3, 12.65], [3.34, 2.88, 13.88], [5.66, 3.14, 15.17], [1.12, 0.54, 15.92], [3.38, 1.83, 16.83], [5.61, 3.12, 17.76], [1.16, 0.54, 18.63], [3.39, 1.82, 19.53], [5.62, 3.1, 20.45], [1.17, 0.53, 21.35], [3.39, 1.81, 22.27], [5.62, 3.09, 23.17], [1.16, 0.52, 24.05], [3.4, 1.8, 24.98], [5.52, 5.92, 2.84], [3.29, 4.62, 3.78], [7.75, 7.2, 4.65], [5.52, 5.9, 5.56], [3.3, 4.61, 6.47], [7.75, 7.19, 7.37], [5.52, 5.9, 8.28], [3.3, 4.61, 9.17], [7.76, 7.17, 10.06], [5.54, 5.88, 11.0], [3.31, 4.62, 11.82], [7.76, 7.05, 12.58], [5.48, 5.74, 13.93], [7.84, 6.85, 15.19], [3.38, 4.44, 16.01], [5.62, 5.7, 16.83], [7.84, 6.97, 17.75], [3.38, 4.4, 18.66], [5.61, 5.68, 19.54], [7.84, 6.96, 20.45], [3.39, 4.38, 21.35], [5.62, 5.67, 22.27], [7.85, 6.95, 23.17], [3.39, 4.38, 24.05], [5.62, 5.66, 24.98], [7.74, 2.06, 2.84], [5.52, 0.76, 3.78], [9.97, 3.34, 4.65], [7.75, 2.05, 5.55], [5.52, 0.76, 6.47], [9.98, 3.33, 7.38], [7.76, 2.04, 8.28], [5.52, 0.75, 9.2], [9.98, 3.32, 10.07], [7.76, 2.0, 10.99], [5.56, 0.72, 11.91], [9.92, 3.3, 12.67], [7.8, 1.86, 13.92], [9.98, 3.14, 15.18], [5.64, 0.54, 15.91], [7.83, 1.81, 16.84], [10.06, 3.12, 17.76], [5.61, 0.54, 18.63], [7.84, 1.82, 19.55], [10.07, 3.1, 20.45], [5.61, 0.53, 21.35], [7.85, 1.81, 22.27], [10.08, 3.09, 23.17], [5.62, 0.52, 24.05], [7.85, 1.8, 24.98], [9.97, 5.92, 2.84], [7.75, 4.62, 3.78], [12.2, 7.2, 4.65], [9.98, 5.91, 5.56], [7.75, 4.62, 6.47], [12.21, 7.19, 7.38], [9.98, 5.9, 8.28], [7.76, 4.6, 9.19], [12.21, 7.19, 10.07], [9.98, 5.88, 11.0], [7.77, 4.57, 11.94], [12.22, 7.15, 12.67], [10.11, 5.74, 13.93], [12.29, 6.99, 15.15], [7.83, 4.39, 15.89], [10.06, 5.69, 16.83], [12.29, 6.99, 17.76], [7.84, 4.4, 18.64], [10.07, 5.68, 19.54], [12.3, 6.97, 20.44], [7.84, 4.39, 21.36], [10.08, 5.67, 22.27], [12.3, 6.95, 23.17], [7.85, 4.38, 24.04], [10.08, 5.66, 24.98], [7.8, 8.58, 13.98]]}, "run_times": ["search for forms and paths on the learned potential PET-MAD, 15 runs (120 to 129 atoms): 2 to 855 s each on 8 vCPUs (AMD EPYC, Intel Xeon).", "search for forms and paths on the learned potential PET-MAD, 2 runs (119 to 121 atoms): 741 to 4,715 s each on 16 vCPUs (AMD EPYC, Intel Xeon).", "r²SCAN relaxations of forms, paths and saddles in the DFT code, 17 runs (120 to 129 atoms): 167 to 1,074 s each on 16 vCPUs (AMD EPYC).", "r²SCAN single point, with a search for lower electronic states, in the DFT code, 10 runs (120 to 128 atoms): 310 to 1,082 s each on 16 vCPUs (AMD EPYC).", "PBEsol stresses of the perfect crystal, for its lattice, in the DFT code (1 atoms): 5 s on 16 vCPUs (AMD EPYC).", "PBEsol single point, with a search for lower electronic states, in the DFT code, 7 runs (120 to 129 atoms): 25 to 34 s each on one H200.", "PBEsol single point, with a search for lower electronic states, in the DFT code, 2 runs (120 to 121 atoms): 25 to 27 s each on one H100.", "RPBE stresses of the perfect crystal, for its lattice, in the DFT code (1 atoms): 4 s on 16 vCPUs (AMD EPYC).", "RPBE single point, with a search for lower electronic states, in the DFT code, 7 runs (120 to 129 atoms): 16 to 29 s each on one H200.", "RPBE single point, with a search for lower electronic states, in the DFT code, 2 runs (120 to 121 atoms): 25 to 26 s each on one H100.", "r²SCAN single point, with a search for lower electronic states, in the DFT code, 4 runs (121 to 129 atoms): 37 to 55 s each on one H200.", "r²SCAN single point, with a search for lower electronic states, in the DFT code (121 atoms): 53 s on one H100.", "PBEsol single point, with a search for lower electronic states, in the DFT code, 2 runs (120 to 128 atoms): 219 to 340 s each on 16 vCPUs (AMD EPYC).", "RPBE single point, with a search for lower electronic states, in the DFT code, 2 runs (120 to 128 atoms): 174 to 362 s each on 16 vCPUs (AMD EPYC).", "r²SCAN relaxations of forms, paths and saddles in the DFT code, in which at least one calculation stopped for want of memory, 5 runs: 123 to 433 s each on 8 vCPUs (AMD EPYC).", "r²SCAN relaxations of forms, paths and saddles in the DFT code (129 atoms): 398 s on 32 vCPUs (AMD EPYC)."]}